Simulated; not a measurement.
{"film": "amorphous In–Zn oxide (In:Zn = 2:1)", "defect": "one H in an oxygen vacancy", "series": "Single H atoms in oxygen vacancies in amorphous In–Zn oxide (In:Zn = 2:1), from site to site", "method": "Plane-wave PAW DFT in our DFT code, at the one k-point (¼, ¼, ¼) and at the film's own fixed lattice. r²SCAN found the structures, with the middle of a smooth cutoff at 330 eV in the searches and then at 540 eV. HSE06, DD-PBE0 and HISS are single points at those structures, at 510 eV. DD-PBE0 has 1/ε∞ = 0.246 of exact exchange, by the film's calculated ε∞, and HISS is a double range-separated hybrid. An even number of electrons was relaxed without spin, and then tested for a lower magnetic state in r²SCAN, but in the hybrids only at saddles with a narrow gap. \"HSE06, relaxed\" is no single point, but has each structure converged again in HSE06. At each charge DFT relaxed starting structures about the site, and for a full shell that stayed there a learned potential proposed more. The lowest form at the site was taken, which needn't be the lowest in the cell. Where hops were searched, it then settled, step by step, into any lower minimum that it reaches with its electrons kept, either over less than 0.2 eV or, if that minimum is no hop away, by a way no higher than its lowest hop. Values are for the settled form unless they say otherwise. Only forms with the H on metal were searched, and a hydroxyl beside trapped electrons may lie lower. Further electrons count as the defect's if a metal within 4.2 Å of the H has a good share of them, so their trap may be a new bond beside it. Some starts at −1 moved metals or an O by 1 to 3 Å to make room for one, and how fast such a form arises is unknown. The learned potential followed up only the first round of those starts, and only where that gave a new or lower form. A hop moves an O or H by over 1.5 Å to another site, or changes what an H is bonded to. It keeps any trapped electrons at every minimum and saddle on its way, and in r²SCAN has a barrier back of at least 0.15 eV. Its barrier is r²SCAN's highest saddle over the start, with no zero-point energy or correction for images. Where it has several, those within 0.1 eV of that one were tested too, and some lower ones, as where its prefactor is large. Its rate adds the waiting time over any of them that lengthens the wait by a quarter or more in some method. An untested one may still be the slowest. A rate is along that one way, and counts no time in any minimum but the start. A hop's end may fall further. A single hop may be undone, so these aren't the activation energies of diffusion. Climbing-image nudged elastic bands (NEBs) ran towards the likeliest neighbouring minima. A saddle was sought at each hump, and any that converged was relaxed down both sides, until saddles, or NEBs with no hump, joined the two ends, or a few rounds had run. The lowest hops found are given, with each sort of end in turn. Rates are from harmonic transition-state theory with quantum modes and no thermal expansion, times Skodje and Truhlar's tunnelling factor for a parabolic barrier. A prefactor is one saddle's rate divided by exp(−barrier/kT), so it includes the zero-point energy, which the barrier leaves out. Every method's rate has r²SCAN's prefactor, in which any other mode within 15 cm⁻¹ of zero counts as 15. The modes are the whole cell's, at the lower cutoff. Structures and charges are r²SCAN's. In, Ga and Zn count as bonded to O within 2.65, 2.35 and 2.5 Å, and to H within 2.45, 2.2 and 2.25. A bond to O is broken or made if it passes that by 0.15 Å on both sides. Coordinates are in Å from the O, the vacant site, the H or the middle of two H.", "film's_making": "The film is modelled by 8 cubic, periodic and stoichiometric cells of 168 atoms, with no surface and no hydrogen of their own. A learned potential cooled each from a melt, at 30 K/ps from 1,900 to 700 K, at no pressure. Most compositions were cooled more slowly, but those like this one then tend to crystallise. r²SCAN relaxed the cells to zero pressure, though a cube keeps a shear stress of about 1 GPa, and aged them: it put a vacancy (neutral, and +2) or a proton at each O, or a hydride beside each metal atom, relaxed, undid that and relaxed again, and kept any form that was over 0.04 eV lower with no O–O or metal–metal bond. A wider search can still find lower ones. A sputtered or ALD film isn't made so, and its structure may differ.", "known_errors": "At 34 sites r²SCAN's search was repeated with twice the effort and another seed. Of their 50 lowest barriers, 37 stayed within 0.05 eV. The rest moved by a median of 24%, and three several-fold, mostly as the defect began in another form. At the full cutoff and with opposite finite differences, 12 hops' r²SCAN prefactors moved by 0.08 of a decade (root mean square; 20%), but the harmonic approximation itself wasn't tested. Converged again in cells eight times as large, in r²SCAN at the lower cutoff, 61 barriers moved by 0.10 eV (root mean square; 12% of their mean), and most where the defect rearranges the film widely. Nine more had saddles whose filled level lay over r²SCAN's conduction edge or within 0.3 eV of it, and at least four of those ionised. Even with their electrons kept at the defect, the nine fell by 25% on average (17% in HSE06 at those structures), and two by over 75%. At the same structures, 31 r²SCAN barriers differed in VASP by 0.05 eV (root mean square; 6%). Against the RPA at the same structures, 36 barriers of defects with H were on average 12% lower in r²SCAN, and 7 to 8% in HSE06 and DD-PBE0, while HISS's scattered by 12%. For 24 of bare vacancies, the root mean square difference was 5% in HSE06 and DD-PBE0, 10% in r²SCAN and 14% in HISS.", "lab_check": "We found no measured barrier or rate that is known to be this defect's, so these values are unchecked. Models of films' anneals and transistors' drift that were built on like calculations have missed their tests against measurements.", "cell": {"atoms": "In48 Zn24 O96", "side_Å": 13.01, "film's_density_g/cm³": 6.48}, "site": "cell 6, site 154 (In3), an O that was chosen at random, apart from its cell's others", "charges": [{"charge": "+1", "start": {"vacant_O_site_in_the_perfect_film": {"its_metals_(and_how_many_O_each_has)": "In at 2.04 Å (5 O), In at 2.10 Å (4 O), In at 2.15 Å (6 O)", "Bader_charge_e": -1.25, "electron's_potential_energy_over_the_mean_at_O_eV": -0.02}, "hydrogen_is": "H on metal", "hydrogen": [{"nearest_O_Å": 2.702, "its_metals": "In at 1.78 Å (4 O), In at 2.02 Å (5 O)", "Bader_charge_e": -0.39}]}, "search": "36 relaxations at neighbouring places, 26 NEBs and 36 saddles", "hops": [{"hop": "from H on metal to a hydroxyl", "saddles_on_the_way": 1, "H_moves_Å": [2.62], "film's_change": {"furthest_move": "O by 0.69 Å", "move_over_0.5_Å": "1 O and 1 Zn", "bonds_broken": "1 In–O and 1 Zn–O", "bonds_made": "1 Zn–O"}, "saddle": {"its_unstable_mode_moves_most": "H", "hydrogen": [{"nearest_O_Å": 1.541, "its_metals": "In at 1.85 Å (3 O), In at 2.41 Å (5 O)", "Bader_charge_e": -0.04}], "atoms_within_3.5_Å_of_the_moving_H_xyz": "H 0.00 0.00 0.00; O 1.32 0.48 -0.63; In -0.68 -1.40 -1.01; In -2.14 1.08 0.22; O -0.54 -0.28 -2.75; O -1.04 2.47 -0.86; Zn 2.34 -1.08 -1.17; In 0.40 1.68 -2.27; O 1.08 -2.59 -1.24; O -1.46 1.71 2.16; In 2.62 1.97 0.07; O 1.95 -1.78 2.17", "imaginary_wavenumber_cm⁻¹": 1170}, "end": {"hydrogen_is": "a hydroxyl", "hydrogen": [{"nearest_O_Å": 0.993, "next_O_Å": 1.83, "between_those_O_Å": 2.79, "nearest_O's_metals": "Zn at 1.98 Å (4 O), In at 2.15 Å (6 O)", "Bader_charge_e": 0.61}], "trapped_electrons": {"of_the_highest_filled_level": "In with 3 O has 25% (and gains 0.70 e), In with 5 O has 11% (and gains 0.32 e)", "closest_of_those_metals": "In–In at 2.88 Å, against 3.36 in the perfect film"}}, "end_over_the_start_eV": {"r²SCAN": -0.47, "HSE06": -0.56, "DD-PBE0": -0.55, "HISS": -0.37, "HSE06, relaxed": -0.57}, "barrier_eV": {"r²SCAN": 0.89, "HSE06": 0.92, "DD-PBE0": 0.93, "HISS": 1.12, "HSE06, relaxed": 0.92}, "barrier's_range_across_methods": {"eV": 0.23, "percent_of_their_mean": 24}, "zero-point_change_eV": -0.06, "rates": {"100 °C": {"prefactor_THz": 110.0, "log10_of_the_rate_per_second": {"r²SCAN": 2.0, "HSE06": 1.6, "DD-PBE0": 1.5, "HISS": -1.1, "HSE06, relaxed": 1.6}, "range_in_decades": 3.0, "H's_rate_over_D's": 3.2}, "250 °C": {"prefactor_THz": 44.0, "log10_of_the_rate_per_second": {"r²SCAN": 5.0, "HSE06": 4.8, "DD-PBE0": 4.7, "HISS": 2.9, "HSE06, relaxed": 4.8}, "range_in_decades": 2.2, "H's_rate_over_D's": 2.0}, "400 °C": {"prefactor_THz": 32.0, "log10_of_the_rate_per_second": {"r²SCAN": 6.8, "HSE06": 6.6, "DD-PBE0": 6.6, "HISS": 5.1, "HSE06, relaxed": 6.6}, "range_in_decades": 1.7, "H's_rate_over_D's": 1.8}}}, {"hop": "from H on metal to a hydroxyl", "saddles_on_the_way": 1, "H_moves_Å": [2.44], "film's_change": {"furthest_move": "In by 0.25 Å"}, "saddle": {"its_unstable_mode_moves_most": "H", "hydrogen": [{"nearest_O_Å": 1.521, "its_metals": "In at 1.97 Å (4 O)", "Bader_charge_e": 0.04}], "atoms_within_3.5_Å_of_the_moving_H_xyz": "H 0.00 0.00 0.00; O -0.57 -1.07 0.92; In 0.56 0.46 -1.83; In -0.64 -2.32 -0.83; In -2.50 -0.38 1.24; O -1.14 -0.93 -2.40; O -2.46 1.64 0.44; O 1.30 -2.75 -0.22; In -1.16 2.92 -0.79; O 0.34 0.23 3.22; O 2.21 -0.86 -2.26; O 3.08 -0.09 1.15; In 0.29 -1.83 2.85; In 3.04 -1.63 -0.26; O -3.34 -0.81 -0.66", "imaginary_wavenumber_cm⁻¹": 1151}, "end": {"hydrogen_is": "a hydroxyl", "hydrogen": [{"nearest_O_Å": 0.977, "next_O_Å": 2.08, "between_those_O_Å": 2.64, "nearest_O's_metals": "In at 2.11 Å (5 O), In at 2.25 Å (5 O), In at 2.35 Å (5 O)", "Bader_charge_e": 0.59}], "trapped_electrons": {"of_the_highest_filled_level": "In with 4 O has 23% (and gains 0.70 e), In with 5 O has 10% (and gains 0.32 e)", "closest_of_those_metals": "In–In at 2.88 Å, against 3.36 in the perfect film"}}, "end_over_the_start_eV": {"r²SCAN": -0.43, "HSE06": -0.48, "DD-PBE0": -0.47, "HISS": -0.3, "HSE06, relaxed": -0.49}, "barrier_eV": {"r²SCAN": 0.94, "HSE06": 1.05, "DD-PBE0": 1.06, "HISS": 1.35, "HSE06, relaxed": 1.05}, "barrier's_range_across_methods": {"eV": 0.41, "percent_of_their_mean": 38}, "zero-point_change_eV": -0.1, "rates": {"100 °C": {"prefactor_THz": 1600.0, "log10_of_the_rate_per_second": {"r²SCAN": 2.5, "HSE06": 1.0, "DD-PBE0": 0.9, "HISS": -3.0, "HSE06, relaxed": 1.0}, "range_in_decades": 5.5, "H's_rate_over_D's": 3.5}, "250 °C": {"prefactor_THz": 530.0, "log10_of_the_rate_per_second": {"r²SCAN": 5.7, "HSE06": 4.6, "DD-PBE0": 4.5, "HISS": 1.7, "HSE06, relaxed": 4.6}, "range_in_decades": 3.9, "H's_rate_over_D's": 2.2}, "400 °C": {"prefactor_THz": 350.0, "log10_of_the_rate_per_second": {"r²SCAN": 7.5, "HSE06": 6.7, "DD-PBE0": 6.6, "HISS": 4.5, "HSE06, relaxed": 6.7}, "range_in_decades": 3.1, "H's_rate_over_D's": 1.8}}}, {"hop": "from H on metal to a hydroxyl", "saddles_on_the_way": 1, "H_moves_Å": [2.65], "film's_change": {"furthest_move": "O by 0.41 Å"}, "saddle": {"its_unstable_mode_moves_most": "H", "hydrogen": [{"nearest_O_Å": 1.622, "its_metals": "In at 1.92 Å (4 O)", "Bader_charge_e": 0.02}], "atoms_within_3.5_Å_of_the_moving_H_xyz": "H 0.00 0.00 0.00; O 1.29 -0.36 0.91; In -0.74 -0.07 -1.77; In 1.60 -2.13 -0.26; O 1.13 1.69 -1.75; O 0.89 -1.39 -2.28; In 0.87 0.14 2.90; Zn 2.13 0.13 -2.21; O -2.16 -1.98 1.22; O -0.11 -3.29 -0.23; O -1.11 -0.32 3.29", "imaginary_wavenumber_cm⁻¹": 1060}, "end": {"hydrogen_is": "a hydroxyl", "hydrogen": [{"nearest_O_Å": 0.972, "next_O_Å": 2.52, "between_those_O_Å": 3.39, "nearest_O's_metals": "In at 2.21 Å (6 O), In at 2.27 Å (6 O), In at 2.47 Å (6 O)", "Bader_charge_e": 0.58}], "trapped_electrons": {"of_the_highest_filled_level": "In with 4 O has 24% (and gains 0.69 e), In with 5 O has 11% (and gains 0.32 e)", "closest_of_those_metals": "In–In at 2.89 Å, against 3.36 in the perfect film"}}, "end_over_the_start_eV": {"r²SCAN": -0.68, "HSE06": -0.72, "DD-PBE0": -0.71, "HISS": -0.53, "HSE06, relaxed": -0.73}, "barrier_eV": {"r²SCAN": 1.16, "HSE06": 1.28, "DD-PBE0": 1.29, "HISS": 1.58, "HSE06, relaxed": 1.27}, "barrier's_range_across_methods": {"eV": 0.43, "percent_of_their_mean": 32}, "zero-point_change_eV": -0.1, "rates": {"100 °C": {"prefactor_THz": 470.0, "log10_of_the_rate_per_second": {"r²SCAN": -0.9, "HSE06": -2.6, "DD-PBE0": -2.8, "HISS": -6.7, "HSE06, relaxed": -2.5}, "range_in_decades": 5.7, "H's_rate_over_D's": 3.0}, "250 °C": {"prefactor_THz": 180.0, "log10_of_the_rate_per_second": {"r²SCAN": 3.1, "HSE06": 1.9, "DD-PBE0": 1.8, "HISS": -1.0, "HSE06, relaxed": 2.0}, "range_in_decades": 4.1, "H's_rate_over_D's": 2.0}, "400 °C": {"prefactor_THz": 120.0, "log10_of_the_rate_per_second": {"r²SCAN": 5.4, "HSE06": 4.5, "DD-PBE0": 4.4, "HISS": 2.3, "HSE06, relaxed": 4.5}, "range_in_decades": 3.2, "H's_rate_over_D's": 1.7}}}]}], "note_on_the_runs": "A run of rough relaxations has up to four, with the time of all and the steps of the longest.", "run_times": ["rough r²SCAN relaxations of a search, in our DFT code, 4 runs (168 atoms): 410 to 436 s each on 4 vCPUs (AMD EPYC).", "rough r²SCAN relaxations of a search, in our DFT code, 5 runs (168 atoms): 255 to 370 s each on 8 vCPUs (AMD EPYC).", "rough r²SCAN bands, with their saddles and descents, in our DFT code, 26 runs (168 atoms): 251 to 1,624 s each on 8 vCPUs (AMD EPYC, Intel Xeon).", "r²SCAN saddle search and single point, in our DFT code, 3 runs (168 atoms): 277 to 321 s each on 8 vCPUs (AMD EPYC).", "single points in HSE06, DD-PBE0, HISS, with the search for lower states, in our DFT code, 5 runs (168 atoms): 40 to 69 s each on one H200.", "HSE06 saddle search and single point, in our DFT code, 2 runs (168 atoms): 26 to 30 s each on one H200.", "r²SCAN relaxation and single point, in our DFT code, 3 runs (168 atoms): 209 to 215 s each on 8 vCPUs (AMD EPYC).", "HSE06 relaxation and single point, in our DFT code, 3 runs (168 atoms): 21 to 28 s each on one H200.", "the whole cell's rough r²SCAN force constants, by finite differences, in our DFT code, 2 runs (168 atoms): 167 to 191 s each on one H200.", "the whole cell's rough r²SCAN force constants, by finite differences, in our DFT code, 2 runs (168 atoms): 192 to 208 s each on one H100.", "single points in HSE06, DD-PBE0, HISS, with the search for lower states, in our DFT code (168 atoms): 51 s on one H100.", "HSE06 saddle search and single point, in our DFT code (168 atoms): 34 s on one H100."]}